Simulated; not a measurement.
{"series": "Substitutional Mo at the 1/2⟨111⟩ edge dislocation in bcc elements", "what_changes": "the host", "about": "These values are gathered from the members' own records, and the series may have further members that aren't given here. A pair of members is compared in the methods that have both. The methods disagree on it if two put it in opposite orders, each by more than any stated margin, and it's otherwise too close to tell if one is within that margin. Signs are counted likewise. A percentage is null where the mean size is within the margin. Agreement between methods doesn't show that they're right.", "quantities": [{"quantity": "the binding energy at the best place found, in eV (positive for attraction)", "methods_and_checks": ["Plane-wave PAW DFT, on periodic arrays of dislocations 1 to 4 nm apart. PBEsol relaxed the structures, or RPBE those of Fe, Co and Ni, and the other methods are single points. This kind of calculation narrowly missed its check against measurements. r²SCAN gave 9 of 13 bindings within a factor of 1.5 (median error 18%), while H in Al, N in Fe, O in Ta and Ag in Al were 36 to 70% too weak. Differences between like cases had 13 of 16 signs right, but a median error of 53%, where 50% was allowed. That covers only the hosts Al, Fe, Ni, Cu, Ag, Ta and W."], "members": [{"member": "Nb", "note": "Its record lists doubts.", "PBEsol": 0.01, "r²SCAN": 0.0, "RPBE": 0.01}, {"member": "Ta", "PBEsol": 0.11, "r²SCAN": 0.12, "RPBE": 0.12}, {"member": "W", "PBEsol": 0.13, "r²SCAN": 0.12, "RPBE": 0.12}], "agreement": {"margin": 0.03, "all methods": {"on_each_member's_sign": {"agree": 2, "disagree": 0, "too_close_to_tell": 1}, "on_each_pair's_order": {"agree": 2, "disagree": 0, "too_close_to_tell": 1}}, "r²SCAN against PBEsol": {"on_each_member's_sign": {"agree": 2, "disagree": 0, "too_close_to_tell": 1}, "on_each_pair's_order": {"agree": 2, "disagree": 0, "too_close_to_tell": 1}, "mean_difference": -0.00333, "mean_absolute_difference_as_percent_of_the_mean_size": 12.0, "mean_absolute_difference_in_changes_between_members_as_percent_of_their_mean_size": 16.7}, "RPBE against PBEsol": {"on_each_member's_sign": {"agree": 2, "disagree": 0, "too_close_to_tell": 1}, "on_each_pair's_order": {"agree": 2, "disagree": 0, "too_close_to_tell": 1}, "mean_difference": 0.0, "mean_absolute_difference_as_percent_of_the_mean_size": 8.0, "mean_absolute_difference_in_changes_between_members_as_percent_of_their_mean_size": 16.7}}}]}